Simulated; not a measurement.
{"formula": "CaBi2O6", "space_group": "P4_2/mnm", "property": "dielectric response", "method": {"name": "r²SCAN perturbation theory, at 0 K", "program": "dft", "known_error": "In our tests against measurements, in r²SCAN, electronic permittivities were typically 5% off (81 crystals)."}, "notes": ["The remaining notes are on the crystal's structure and ground state.", "The ground state's two gaps alone don't show whether spin–orbit coupling has inverted the bands."], "caution": "Some of these results are doubtful; see the notes after them.", "values": {"static_permittivity": null, "electronic_permittivity": null, "ionic_permittivity": null, "refractive_index": null, "principal_refractive_indices": null, "birefringence": null, "reflectance_below_the_gap": null, "electronic_polarisability_Å3_per_formula_unit": null, "static_permittivity_tensor": null, "electronic_permittivity_tensor": null, "born_charges_e": null, "infrared_active_frequencies_cm-1": null, "permittivity_that_each_adds": null, "other_optical_frequencies_cm-1": null, "highest_polar_longitudinal_frequency_cm-1": null}, "structure": {"cell": {"a": 5.013, "c": 10.111}, "sites": [["Ca", "2a", 0, 0, 0], ["Bi", "4e", 0, 0, 0.3328], ["O", "4f", 0.3178, 0.3178, 0], ["O", "8j", 0.2979, 0.2979, 0.3214]], "relaxed_in": "r²SCAN", "starting_structure": "a guess, made by putting other elements into another crystal's structure, and relaxing or resizing it with learned potentials"}, "ground_state": {"method": "r²SCAN", "program": "dft", "energy_above_hull_meV_per_atom": 55, "magnetic_order": "none"}, "notes_on_the_results": {"notes": ["The k-mesh may be coarse for the vibrations. It wasn't refined further, since a small error in their forces would change the static permittivity by under 4%.", "The numbers that follow are only as calculated, and are too unsure to count as results. In r²SCAN the gap is only 0.09 eV, under our limit of 0.1 eV, below which the response to a field may not be converged.", "Electronic permittivity ε∞, with the ions held: 6.01 in the plane of a and b and 6.13 along c, with a mean of 6.05. Well below the gap and above the vibrations, the mean gives a refractive index of 2.460, and the birefringence is 0.025, with the higher index for a field along c. The least direct gap is only 0.09 eV in r²SCAN, whose gaps are usually too narrow, and spin–orbit coupling is left out, so the electronic permittivity and the figures that follow from it may be far off.", "Born charges in e, as means over directions: Ca +2.57 (principal values +2.14, +2.77 and +2.80), Bi +5.26 (principal values +4.48, +5.50 and +5.81), O1 −2.09 (principal values −2.99, −1.94 and −1.34), O2 −2.23 (principal values −3.68, −1.82 and −1.19).", "Static permittivity, with the ions free and the cell held: 17.4 in the plane of a and b and 12.8 along c, with a mean of 15.9. Of the 9.82 that the ions add to the mean permittivity, 3.14 comes from the vibration at 187 cm⁻¹ (kinetic energy 78% O and 18% Bi), 2.25 from that at 160 cm⁻¹ (60% O, 20% Ca and 20% Bi) and 2.10 from that at 387 cm⁻¹ (75% O and 17% Ca). The polar vibrations' mean frequency, weighted by what each adds and taken over inverse squares, is 218 cm⁻¹.", "Optical vibrations at Γ, without the longitudinal shift, run from 29 to 653 cm⁻¹, and number 51. The lowest optical vibration's kinetic energy is 100% O, and the highest one's 100% O. With the field that a long polar wave brings, the polar vibrations reach 629 cm⁻¹ at most, so the highest frequency is still the 653 of one that isn't polar.", "Spin–orbit coupling may invert the bands, and these values, which leave it out, could then be far off.", "The remaining notes are on the crystal's structure and ground state.", "Another structure of this formula, one built by analogy with a form of SrBi₂O₆, in space group P-31m, lies 27 meV per atom below the crystal.", "In r²SCAN, a gap as narrow as this crystal's is often half the real one, or less."]}, "run_times": {"this_property": ["r²SCAN DFPT Γ-point phonons, permittivity and Born charges with their ground state (18 atoms, 144 k-points, 256-point k-mesh for the density and further k-points of its own for the field's response): 2.3 min on 16 vCPUs (AMD EPYC)."]}}